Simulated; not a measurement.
{"series": "Adsorption of water and the alcohols, ROH, on β-Si₃N₄(0001) with 6.0 F and 6.0 NH per nm²", "what_changes": "the group R", "about": "These values are gathered from the members' own records, and the series may have further members that aren't given here. A pair of members is compared in the methods that have both. The methods disagree on it if two put it in opposite orders, each by more than any stated margin, and it's otherwise too close to tell if one is within that margin. Signs are counted likewise. A percentage is null where the mean size is within the margin. Agreement between methods doesn't show that they're right.", "quantities": [{"quantity": "adsorption energy, in eV", "methods_and_checks": ["Plane-wave PAW DFT, with one adsorbate in a periodic slab's cell. A learned potential proposed the poses, r²SCAN+rVV10 relaxed the best, and the other functionals took its lowest structure, which they relaxed again on metals and left as it was elsewhere, so another form may be lower in them. Each value is for the lowest structure found in which the adsorbate stays whole, counted from the clean slab and the free adsorbate, and is negative for binding. A member that reacted in every start, or in effect in its lowest structure, is missing. Reactions weren't searched for and no barrier was calculated, so a member with no remark on a lower product may be only metastable too. Members can also differ in their cell, as each one's coverage shows, and unlike surfaces in their slab's thickness and in how fully they're ended."], "members": [{"member": "H2O", "note": "0.7 per nm²; hydrogen-bonded; its class is unchecked against measurements", "r²SCAN+rVV10": -0.44, "rev-vdW-DF2": -0.38, "RPBE-D3": -0.38, "HSE06-D3": -0.39, "ωB97M-V": -0.42}, {"member": "MeOH", "note": "0.7 per nm²; hydrogen-bonded; its class is unchecked against measurements", "r²SCAN+rVV10": -0.53, "rev-vdW-DF2": -0.46, "RPBE-D3": -0.45, "HSE06-D3": -0.48, "ωB97M-V": -0.52}, {"member": "EtOH", "note": "0.7 per nm²; hydrogen-bonded; its class is unchecked against measurements", "r²SCAN+rVV10": -0.58, "rev-vdW-DF2": -0.51, "RPBE-D3": -0.51, "HSE06-D3": -0.54, "ωB97M-V": -0.58}, {"member": "iPrOH", "note": "0.7 per nm²; hydrogen-bonded; its class is unchecked against measurements", "r²SCAN+rVV10": -0.63, "rev-vdW-DF2": -0.54, "RPBE-D3": -0.54, "HSE06-D3": -0.6, "ωB97M-V": -0.63}, {"member": "BuOH", "note": "0.7 per nm²; hydrogen-bonded; its class is unchecked against measurements", "r²SCAN+rVV10": -0.66, "rev-vdW-DF2": -0.57, "RPBE-D3": -0.58, "HSE06-D3": -0.63, "ωB97M-V": -0.67}], "agreement": {"margin": 0.05, "all methods": {"on_each_member's_sign": {"agree": 5, "disagree": 0}, "on_each_pair's_order": {"agree": 7, "disagree": 0, "too_close_to_tell": 3}}, "rev-vdW-DF2 against r²SCAN+rVV10": {"on_each_member's_sign": {"agree": 5, "disagree": 0}, "on_each_pair's_order": {"agree": 7, "disagree": 0, "too_close_to_tell": 3}, "mean_difference": 0.076, "mean_absolute_difference_as_percent_of_the_mean_size": 13.4, "mean_absolute_difference_in_changes_between_members_as_percent_of_their_mean_size": 14.8}, "RPBE-D3 against r²SCAN+rVV10": {"on_each_member's_sign": {"agree": 5, "disagree": 0}, "on_each_pair's_order": {"agree": 7, "disagree": 0, "too_close_to_tell": 3}, "mean_difference": 0.076, "mean_absolute_difference_as_percent_of_the_mean_size": 13.4, "mean_absolute_difference_in_changes_between_members_as_percent_of_their_mean_size": 13.0}, "HSE06-D3 against r²SCAN+rVV10": {"on_each_member's_sign": {"agree": 5, "disagree": 0}, "on_each_pair's_order": {"agree": 7, "disagree": 0, "too_close_to_tell": 3}, "mean_difference": 0.04, "mean_absolute_difference_as_percent_of_the_mean_size": 7.0, "mean_absolute_difference_in_changes_between_members_as_percent_of_their_mean_size": 11.1}, "ωB97M-V against r²SCAN+rVV10": {"on_each_member's_sign": {"agree": 5, "disagree": 0}, "on_each_pair's_order": {"agree": 7, "disagree": 0, "too_close_to_tell": 3}, "mean_difference": 0.004, "mean_absolute_difference_as_percent_of_the_mean_size": 1.4, "mean_absolute_difference_in_changes_between_members_as_percent_of_their_mean_size": 13.0}}}]}